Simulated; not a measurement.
{"material": "amorphous SiO₂ on Ge(001), slab 1 of 3", "what": "A dielectric film's permittivity, and the inverse capacitance of its ideal interface, calculated in r²SCAN+rVV10", "check_against_measurements": "Neither the interface capacitance nor the permittivity was checked against measurements on such a channel. On six capacitors the same method's interface capacitance failed its check, doing worse than guessing. So it is only this model interface's, and shouldn't be taken for a real device's.", "starting_cell": "A slab has 20 Å of the channel, at r²SCAN's lattice from VASP, under 15 Å of the insulator, in a cell of 65 Å² with vacuum on both sides. Hydrogen closes the channel's back, and one of its deep planes is held. The film is one small network of tetrahedra, which stands in for the glass but repeats with the cell. Its own bonds all join a cation to an anion, hydrogen closes its top, and the interface is abrupt, with no interlayer. By our own rule, the channel's 8 cut bonds go to the film's anions. 16 networks were annealed by switching bonds under a model of springs. The learned potential PET-MAD relaxed 12 of low energy, of which 12 kept their bonds. r²SCAN in our DFT code (PAW, 500 eV) relaxed the lowest 3 of those to 0.04 eV/Å. The runs that made it aren't among those below.", "relaxation": "r²SCAN+rVV10 in our DFT code relaxed that cell again, to 0.01 eV/Å, on r²SCAN's lattice, at which it leaves the channel in slight tension (about 0.6% in Ge), with no spin and with only its lowest 3 Å held. No atom moved more than 0.59 Å. It wasn't searched for unstable modes.", "warnings": ["The channel is only about 2 to 3 nm thick, so it is a quantum well and not a wafer's inversion layer. The inverse capacitance includes the carriers' depth in it, and so depends on its thickness, on their sign and density, and on whether the interface holds them. In many such cells they spread through the whole well.", "The k-mesh is too coarse to resolve the subbands away from Γ, or any other valleys, and there is no spin–orbit coupling. Neither effect was tested.", "So small a cell of a glass gives only rough values."], "definitions": "The permittivity is along the film's normal. For a film of thickness t, 1/C per area is t/(ε ε₀) plus this one interface's inverse capacitance, and a capacitor's other interface adds its own. t counts from an arbitrary plane between the two sides, at the height 27.48 Å in the structure below, and each Å by which that plane is moved into the film adds 11.29/ε m²/F. A negative value only means that the film acts thinner than t. The added oxide thickness is the same quantity in Å of SiO₂. The channel's quantum capacitance is left out, and is a further term in series, which can be far larger.", "with_relaxed_ions": {"method": "r²SCAN+rVV10, on 3×3 k-points with 0.026 eV of Fermi–Dirac smearing. A charged sheet over the film draws in 3×10¹² holes per cm², and the values come from a straight line through the potential's change in the film. The ions relax in its field, at 0 K, with the film free along its normal and in shear but clamped in its plane. In a first attempt the gate moved an atom by 1.35 Å, so the stack was relaxed more tightly beforehand. That moved atoms up to 1.37 Å from the structure below, and for these values t counts from 0.26 Å above the highest atom under the film.", "program": "Our DFT code (PAW, 500 eV)", "known_error": "The inverse capacitance depends on the model by several m²/F. Two of CaF₂ on Si(111), with 20 and 30 Å of Si, differ by 3.2. Four of SiO₂ on Si(001), with different bonding, were nearly 5 apart in a trial, which missed our bar of 2.9. The permittivity's error is unknown here. In thicker, unstrained crystalline films on metals it was a median of 4% from measurements, but four of five above 30 were 18 to 110% too high.", "warnings": ["Some of these results are doubtful; see the notes after them."], "why_null": "The film is too thin or uneven for one permittivity, which varies by 4% in its middle. The inverse capacitance's own estimated error is 1.0 m²/F.", "errors_from_the_lines_bend_and_any_leak_alone": {"permittivity": 0.2, "inverse_capacitance_m2_per_F": 1.0}, "static_permittivity": null, "inverse_interface_capacitance_m2_per_F": null, "added_oxide_thickness_A": null, "notes_on_the_results": {"warnings": ["The gate stack's results may be inaccurate because the permittivity varies by 4.5% near the middle of the film. Use a thicker film of one material.", "The structure below isn't a minimum, as a tighter relaxation moved atoms by up to 1.37 Å. The frozen values are from before that and the relaxed ones from after, so they differ by more than the ions' response."]}}, "with_frozen_ions": {"method": "r²SCAN+rVV10, on 3×3 k-points with 0.026 eV of Fermi–Dirac smearing. A charged sheet over the film draws in 3×10¹² holes per cm², and the values come from a straight line through the potential's change in the film. The ions are frozen.", "program": "Our DFT code (PAW, 500 eV)", "known_error": "The inverse capacitance depends on the model by several m²/F. Two of CaF₂ on Si(111), with 20 and 30 Å of Si, differ by 3.2. Four of SiO₂ on Si(001), with different bonding, were nearly 5 apart in a trial, which missed our bar of 2.9. The permittivity's error is unknown here. In thicker, unstrained crystalline films on metals it was 5% too high on average.", "warnings": ["Some of these results are doubtful; see the notes after them."], "errors_from_the_lines_bend_and_any_leak_alone": {"permittivity": 0.03, "inverse_capacitance_m2_per_F": 0.6}, "electronic_permittivity": 2.27, "inverse_interface_capacitance_m2_per_F": 3.7, "added_oxide_thickness_A": 1.3, "notes_on_the_results": {"warnings": ["The gate stack's results may be inaccurate because the permittivity varies by 1.4% near the middle of the film. Use a thicker film of one material.", "The structure below isn't a minimum, as a tighter relaxation moved atoms by up to 1.37 Å. The frozen values are from before that and the relaxed ones from after, so they differ by more than the ions' response."]}}, "structure": {"about": "As relaxed above.", "cell_in_the_plane_A": [[8.033, 0.0], [0.0, 8.033]], "symbols": "Ge Ge Ge Ge Ge Ge Ge Ge Ge Ge Ge Ge Ge Ge Ge Ge Ge Ge Ge Ge Ge Ge Ge Ge Ge Ge Ge Ge Ge Ge Ge Ge Ge Ge Ge Ge Ge Ge Ge Ge Ge Ge Ge Ge Ge Ge Ge Ge Ge Ge Ge Ge Ge Ge Ge Ge Ge Ge Ge Ge H H H H H H H H Si Si Si Si Si Si Si Si Si Si Si Si Si Si Si Si Si Si Si Si Si O O O O O O O O O O O O O O O O O O O O O O O O O O O O O O O O O O O O O O O O O O O O H H H H", "positions_A": "7.75 3.90 27.15; 0.34 8.04 27.22; 3.61 8.02 26.92; 4.43 4.19 26.96; 0.05 5.99 25.87; 7.99 1.94 25.74; 4.05 6.09 25.51; 3.98 2.09 25.76; 1.96 5.96 24.29; 1.97 2.06 24.33; 6.14 6.09 24.30; 5.99 1.96 24.33; 1.96 4.00 22.85; 2.00 8.04 22.96; 6.06 8.05 22.85; 6.04 4.01 22.96; 7.99 4.00 21.47; 0.04 0.03 21.48; 4.01 8.01 21.52; 4.03 4.02 21.53; 8.03 6.04 20.09; 8.04 2.02 20.05; 4.01 6.01 20.11; 4.02 2.00 20.12; 2.01 6.02 18.69; 2.03 2.02 18.68; 6.02 6.03 18.69; 6.01 2.00 18.68; 2.02 4.02 17.27; 2.01 8.03 17.29; 6.01 8.03 17.27; 6.02 4.02 17.29; 8.03 4.01 15.88; 8.03 8.03 15.88; 4.01 8.03 15.87; 4.02 4.02 15.87; 8.03 6.02 14.47; 8.03 2.01 14.47; 4.02 6.03 14.46; 4.02 2.01 14.47; 2.01 6.02 13.06; 2.01 2.01 13.06; 6.03 6.03 13.06; 6.02 2.01 13.06; 2.01 4.02 11.66; 2.01 8.03 11.66; 6.03 8.03 11.66; 6.03 4.02 11.66; 8.03 4.02 10.25; 0.00 8.03 10.25; 4.02 8.03 10.26; 4.02 4.02 10.26; 8.03 6.02 8.85; 8.03 2.01 8.85; 4.02 6.02 8.85; 4.02 2.01 8.85; 2.01 6.02 7.47; 2.01 2.01 7.47; 6.02 6.02 7.47; 6.02 2.01 7.47; 2.01 4.83 6.50; 2.01 7.22 6.50; 2.01 3.21 6.50; 2.01 0.81 6.50; 6.02 4.83 6.50; 6.02 7.22 6.50; 6.02 0.81 6.50; 6.02 3.21 6.50; 5.86 5.39 31.06; 5.48 1.80 33.25; 4.74 6.89 33.46; 0.49 2.25 33.22; 4.22 7.11 36.34; 6.60 0.77 42.66; 3.49 0.69 42.34; 1.63 7.40 33.34; 0.84 4.86 31.64; 2.92 6.22 40.61; 4.23 2.15 36.04; 1.31 3.21 36.07; 5.48 3.15 38.69; 2.23 3.90 29.22; 2.87 3.19 40.55; 5.57 6.27 38.85; 4.51 2.61 30.55; 0.40 7.18 38.97; 0.37 2.26 38.92; 1.39 6.29 36.24; 5.90 0.03 29.27; 0.81 3.50 28.51; 4.40 2.25 32.12; 4.90 7.71 28.06; 2.83 7.35 41.76; 4.81 6.42 35.01; 1.60 6.35 39.68; 2.91 3.06 36.20; 7.38 4.85 31.05; 5.33 7.13 37.50; 5.03 4.15 30.42; 3.06 2.60 29.80; 5.48 1.48 29.89; 5.67 4.73 38.43; 3.22 7.29 33.07; 0.56 2.59 37.36; 6.86 2.60 39.34; 0.75 2.40 34.80; 2.04 8.03 27.76; 0.65 0.71 39.24; 1.90 4.94 30.42; 0.94 6.17 32.56; 5.08 0.68 42.05; 1.08 0.79 32.81; 1.29 7.21 34.91; 1.47 3.12 39.73; 5.77 6.81 30.29; 6.06 4.05 27.73; 2.91 6.29 36.81; 0.42 6.89 37.37; 4.31 6.51 39.82; 5.31 5.68 32.56; 5.24 2.42 37.27; 3.20 4.64 28.15; 2.84 2.03 41.68; 7.44 0.10 28.72; 5.63 0.19 33.30; 4.99 2.43 34.65; 6.95 2.36 32.89; 4.18 2.91 39.62; 1.17 3.48 32.44; 0.95 4.77 35.90; 3.77 0.60 36.04; 6.97 6.75 39.52; 2.97 4.69 41.17; 7.36 7.59 42.27; 7.27 1.97 42.13; 6.53 0.85 44.14; 3.21 0.74 43.78"}, "run_times": ["r²SCAN+rVV10 relaxation of the stack in our DFT code (137 atoms): 491 s on 16 vCPUs (AMD EPYC).", "r²SCAN+rVV10 gating of the stack with frozen ions in our DFT code (137 atoms): 485 s on 16 vCPUs (AMD EPYC).", "r²SCAN+rVV10 gating of the stack with relaxed ions in our DFT code, 2 runs (137 atoms): 1,559 to 3,127 s each on 32 vCPUs (AMD EPYC)."]}